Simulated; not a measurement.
{"formula": "TaS4", "space_group": "C2/c", "property": "infrared spectrum", "method": {"name": "r²SCAN+rVV10, from the harmonic vibrations at Γ and the Born charges, with the response to a field in r²SCAN", "program": "dft", "known_error": "In our tests of r²SCAN on 200 measured infrared and Raman lines of 41 crystals, half of the frequencies were within 1.6% and nine in ten within 7%, soft ones worst, but no intensity was compared with a measurement."}, "notes": ["By symmetry, the optical modes are 15Ag + 15Bg, seen in Raman spectra alone; and 14Au + 13Bu, seen in infrared spectra alone.", "Only a few kinds of bond are examined in naming a mode's motion, so it may also stretch others.", "The lines are at their harmonic, transverse frequencies. Stability away from Γ wasn't calculated. Intensities are areas, averaged over directions and for a mole of the formula as it's written. A relative one has the largest as 100, and is null where symmetry forbids the line. Brackets give the direction of the field that is absorbed. Only the main shares of the kinetic energy are given.", "The values leave out spin–orbit coupling."], "caution": "Some of these results are doubtful; see the notes after them.", "values": {"infrared_active_lines": 27, "strongest_line_cm-1": 288, "its_intensity_km_per_mol": 53.5, "total_intensity_km_per_mol": 218, "highest_polar_longitudinal_frequency_cm-1": 525, "lines": [{"frequency_cm-1": 43, "symmetry": "Bg", "relative_intensity": null, "raman_active": true, "kinetic_energy": "S 99%", "motion": "shifts S₂ groups"}, {"frequency_cm-1": 66, "symmetry": "Bu (⊥ b)", "relative_intensity": 0, "raman_active": false, "kinetic_energy": "Ta 65%, S 35%"}, {"frequency_cm-1": 67, "symmetry": "Ag", "relative_intensity": null, "raman_active": true, "kinetic_energy": "Ta 53%, S 47%"}, {"frequency_cm-1": 72, "symmetry": "Au (∥ b)", "relative_intensity": 0, "raman_active": false, "kinetic_energy": "Ta 50%, S 50%"}, {"frequency_cm-1": 74, "symmetry": "Bg", "relative_intensity": null, "raman_active": true, "kinetic_energy": "Ta 56%, S 44%"}, {"frequency_cm-1": 90, "symmetry": "Bu (⊥ b)", "relative_intensity": 4, "raman_active": false, "kinetic_energy": "S 100%", "motion": "shifts S₂ groups"}, {"frequency_cm-1": 115, "symmetry": "Ag", "relative_intensity": null, "raman_active": true, "kinetic_energy": "S 99%", "motion": "shifts S₂ groups"}, {"frequency_cm-1": 115, "symmetry": "Au (∥ b)", "relative_intensity": 0, "raman_active": false, "kinetic_energy": "Ta 73%, S 27%"}, {"frequency_cm-1": 121, "symmetry": "Bg", "relative_intensity": null, "raman_active": true, "kinetic_energy": "Ta 67%, S 33%"}, {"frequency_cm-1": 124, "symmetry": "Au (∥ b)", "relative_intensity": 0, "raman_active": false, "kinetic_energy": "S 77%, Ta 23%"}, {"frequency_cm-1": 138, "symmetry": "Ag", "relative_intensity": null, "raman_active": true, "kinetic_energy": "Ta 79%, S 21%"}, {"frequency_cm-1": 142, "symmetry": "Bu (⊥ b)", "relative_intensity": 0, "raman_active": false, "kinetic_energy": "S 89%", "motion": "shifts S₂ groups"}, {"frequency_cm-1": 143, "symmetry": "Bg", "relative_intensity": null, "raman_active": true, "kinetic_energy": "S 92%", "motion": "shifts S₂ groups"}, {"frequency_cm-1": 149, "symmetry": "Au (∥ b)", "relative_intensity": 0, "raman_active": false, "kinetic_energy": "S 87%", "motion": "shifts S₂ groups"}, {"frequency_cm-1": 152, "symmetry": "Bg", "relative_intensity": null, "raman_active": true, "kinetic_energy": "Ta 50%, S 50%"}, {"frequency_cm-1": 164, "symmetry": "Ag", "relative_intensity": null, "raman_active": true, "kinetic_energy": "Ta 77%, S 23%"}, {"frequency_cm-1": 173, "symmetry": "Ag", "relative_intensity": null, "raman_active": true, "kinetic_energy": "S 86%", "motion": "shifts S₂ groups"}, {"frequency_cm-1": 207, "symmetry": "Ag", "relative_intensity": null, "raman_active": true, "kinetic_energy": "S 99%", "motion": "shifts S₂ groups"}, {"frequency_cm-1": 211, "symmetry": "Bu (⊥ b)", "relative_intensity": 72, "raman_active": false, "kinetic_energy": "S 87%", "motion": "stretches Ta–S"}, {"frequency_cm-1": 212, "symmetry": "Bg", "relative_intensity": null, "raman_active": true, "kinetic_energy": "S 91%", "motion": "stretches Ta–S"}, {"frequency_cm-1": 220, "symmetry": "Bu (⊥ b)", "relative_intensity": 15, "raman_active": false, "kinetic_energy": "S 88%", "motion": "stretches Ta–S"}, {"frequency_cm-1": 220, "symmetry": "Au (∥ b)", "relative_intensity": 0, "raman_active": false, "kinetic_energy": "S 95%", "motion": "shifts S₂ groups"}, {"frequency_cm-1": 224, "symmetry": "Au (∥ b)", "relative_intensity": 0, "raman_active": false, "kinetic_energy": "S 97%", "motion": "turns S₂ groups"}, {"frequency_cm-1": 225, "symmetry": "Bg", "relative_intensity": null, "raman_active": true, "kinetic_energy": "S 81%, Ta 19%", "motion": "stretches Ta–S"}, {"frequency_cm-1": 230, "symmetry": "Ag", "relative_intensity": null, "raman_active": true, "kinetic_energy": "S 98%", "motion": "turns S₂ groups"}, {"frequency_cm-1": 259, "symmetry": "Bu (⊥ b)", "relative_intensity": 2, "raman_active": false, "kinetic_energy": "S 98%", "motion": "turns S₂ groups"}, {"frequency_cm-1": 263, "symmetry": "Au (∥ b)", "relative_intensity": 0, "raman_active": false, "kinetic_energy": "S 93%", "motion": "turns S₂ groups"}, {"frequency_cm-1": 266, "symmetry": "Ag", "relative_intensity": null, "raman_active": true, "kinetic_energy": "S 96%", "motion": "turns S₂ groups"}, {"frequency_cm-1": 273, "symmetry": "Bg", "relative_intensity": null, "raman_active": true, "kinetic_energy": "S 77%, Ta 23%", "motion": "stretches Ta–S"}, {"frequency_cm-1": 277, "symmetry": "Au (∥ b)", "relative_intensity": 2, "raman_active": false, "kinetic_energy": "S 91%", "motion": "shifts S₂ groups"}, {"frequency_cm-1": 283, "symmetry": "Bu (⊥ b)", "relative_intensity": 0, "raman_active": false, "kinetic_energy": "S 92%", "motion": "stretches Ta–S"}, {"frequency_cm-1": 284, "symmetry": "Ag", "relative_intensity": null, "raman_active": true, "kinetic_energy": "S 71%, Ta 29%", "motion": "shifts S₂ groups"}, {"frequency_cm-1": 286, "symmetry": "Bg", "relative_intensity": null, "raman_active": true, "kinetic_energy": "S 88%", "motion": "stretches Ta–S"}, {"frequency_cm-1": 288, "symmetry": "Bu (⊥ b)", "relative_intensity": 100, "raman_active": false, "kinetic_energy": "S 80%, Ta 20%", "motion": "shifts S₂ groups"}, {"frequency_cm-1": 290, "symmetry": "Ag", "relative_intensity": null, "raman_active": true, "kinetic_energy": "S 87%", "motion": "shifts S₂ groups"}, {"frequency_cm-1": 293, "symmetry": "Bg", "relative_intensity": null, "raman_active": true, "kinetic_energy": "S 94%", "motion": "shifts S₂ groups"}, {"frequency_cm-1": 302, "symmetry": "Bg", "relative_intensity": null, "raman_active": true, "kinetic_energy": "S 99%", "motion": "shifts S₂ groups"}, {"frequency_cm-1": 305, "symmetry": "Ag", "relative_intensity": null, "raman_active": true, "kinetic_energy": "S 98%", "motion": "shifts S₂ groups"}, {"frequency_cm-1": 307, "symmetry": "Au (∥ b)", "relative_intensity": 25, "raman_active": false, "kinetic_energy": "S 76%, Ta 24%", "motion": "shifts S₂ groups"}, {"frequency_cm-1": 313, "symmetry": "Bg", "relative_intensity": null, "raman_active": true, "kinetic_energy": "S 71%, Ta 29%", "motion": "stretches Ta–S"}, {"frequency_cm-1": 314, "symmetry": "Bu (⊥ b)", "relative_intensity": 91, "raman_active": false, "kinetic_energy": "S 92%", "motion": "shifts S₂ groups"}, {"frequency_cm-1": 314, "symmetry": "Au (∥ b)", "relative_intensity": 0, "raman_active": false, "kinetic_energy": "S 97%", "motion": "turns S₂ groups"}, {"frequency_cm-1": 315, "symmetry": "Au (∥ b)", "relative_intensity": 0, "raman_active": false, "kinetic_energy": "S 91%", "motion": "stretches Ta–S"}, {"frequency_cm-1": 317, "symmetry": "Bu (⊥ b)", "relative_intensity": 18, "raman_active": false, "kinetic_energy": "S 77%, Ta 23%", "motion": "shifts S₂ groups"}, {"frequency_cm-1": 318, "symmetry": "Bg", "relative_intensity": null, "raman_active": true, "kinetic_energy": "S 84%, Ta 16%", "motion": "stretches Ta–S"}, {"frequency_cm-1": 319, "symmetry": "Ag", "relative_intensity": null, "raman_active": true, "kinetic_energy": "S 95%", "motion": "stretches Ta–S"}, {"frequency_cm-1": 343, "symmetry": "Bu (⊥ b)", "relative_intensity": 1, "raman_active": false, "kinetic_energy": "S 81%, Ta 19%", "motion": "turns S₂ groups"}, {"frequency_cm-1": 350, "symmetry": "Ag", "relative_intensity": null, "raman_active": true, "kinetic_energy": "S 81%, Ta 19%", "motion": "stretches Ta–S"}, {"frequency_cm-1": 355, "symmetry": "Au (∥ b)", "relative_intensity": 0, "raman_active": false, "kinetic_energy": "S 79%, Ta 21%", "motion": "stretches Ta–S"}, {"frequency_cm-1": 510, "symmetry": "Bg", "relative_intensity": null, "raman_active": true, "kinetic_energy": "S 99%", "motion": "stretches S–S"}, {"frequency_cm-1": 512, "symmetry": "Ag", "relative_intensity": null, "raman_active": true, "kinetic_energy": "S 99%", "motion": "stretches S–S"}, {"frequency_cm-1": 517, "symmetry": "Au (∥ b)", "relative_intensity": 3, "raman_active": false, "kinetic_energy": "S 99%", "motion": "stretches S–S"}, {"frequency_cm-1": 518, "symmetry": "Bu (⊥ b)", "relative_intensity": 39, "raman_active": false, "kinetic_energy": "S 99%", "motion": "stretches S–S"}, {"frequency_cm-1": 519, "symmetry": "Bu (⊥ b)", "relative_intensity": 34, "raman_active": false, "kinetic_energy": "S 99%", "motion": "stretches S–S"}, {"frequency_cm-1": 520, "symmetry": "Bg", "relative_intensity": null, "raman_active": true, "kinetic_energy": "S 99%", "motion": "stretches S–S"}, {"frequency_cm-1": 525, "symmetry": "Au (∥ b)", "relative_intensity": 0, "raman_active": false, "kinetic_energy": "S 100%", "motion": "stretches S–S"}, {"frequency_cm-1": 525, "symmetry": "Ag", "relative_intensity": null, "raman_active": true, "kinetic_energy": "S 100%", "motion": "stretches S–S"}]}, "structure": {"cell": {"a": 13.275, "b": 10.452, "c": 7.011, "beta": 113.38}, "sites": [["Ta", "8f", 0.1327, 0.2486, 0.3824], ["S", "8f", 0.0094, 0.3474, 0.0191], ["S", "8f", 0.0291, 0.1504, 0.037], ["S", "8f", 0.228, 0.1907, 0.7578], ["S", "8f", 0.2476, 0.0594, 0.5538]], "relaxed_in": "r²SCAN+rVV10", "starting_structure": "a guess, made by putting other elements into another crystal's structure, and relaxing or resizing it with learned potentials"}, "ground_state": {"method": "r²SCAN+rVV10", "program": "dft", "energy_above_hull_meV_per_atom": 67, "magnetic_order": "none"}, "notes_on_the_results": {"notes": ["The second strongest line, at 314 cm⁻¹, is 91% as strong as the strongest, so a small error could make them change places.", "The Born charges, as means over directions and each element's atoms, are 1.55 for Ta and −0.39 for S. A line's dipole needn't follow from the mean Born charges, since their principal values run from 0.25 to 3.11 for Ta and from −1.12 to 0.75 for S.", "The remaining notes are on the crystal's structure and ground state.", "Learned potentials relaxed some other structures of this formula and put them higher, and DFT didn't calculate them, so one may still be lower.", "At its size, the gap in r²SCAN+rVV10 is typically 20 to 40% too narrow, by our tests, and can be under half the real one."]}, "run_times": {"this_property": ["r²SCAN+rVV10 finite-difference Γ-point phonons with their ground state (20 atoms, 96 k-points): 5.8 min on 16 vCPUs (AMD EPYC).", "r²SCAN DFPT permittivity and Born charges with their ground state (20 atoms, 96 k-points, further k-points of its own for the field's response): 2.5 min on 16 vCPUs (AMD EPYC).", "Together these used 2.2 vCPU-hours."]}}